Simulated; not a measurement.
{"film": "amorphous In–Ga–Zn oxide (In:Ga:Zn = 1:1:4)", "defect": "one F in place of an O", "series": "F atoms in place of O in amorphous In–Ga–Zn oxide (In:Ga:Zn = 1:1:4), from site to site", "method": "Plane-wave PAW DFT in our DFT code, at the one k-point (¼, ¼, ¼) and at the film's own fixed lattice. r²SCAN found the structures, with the middle of a smooth cutoff at 330 eV in the searches and then at 540 eV. HSE06, DD-PBE0 and HISS are single points at those structures, at 510 eV. DD-PBE0 has 1/ε∞ = 0.272 of exact exchange, by the film's calculated ε∞, and HISS is a double range-separated hybrid. An even number of electrons was relaxed without spin, and then tested for a lower magnetic state in r²SCAN, but not in the hybrids. \"HSE06, relaxed\" is no single point, but has each structure converged again in HSE06. At each charge DFT relaxed starting structures about the site. Where a first round of those gave a form of the wanted sort, with an even number of electrons, a learned potential proposed more. The lowest form of that sort was taken, which needn't be the lowest in the cell. Where hops were searched, it then settled, step by step, into any lower minimum that it reaches with its charge kept, either over less than 0.2 eV or, if that minimum is no hop away, by a way no higher than its lowest hop. The film wasn't annealed about it. At +1 it's the ion F⁻ at the chosen O's site, or within 2.5 Å of it. At −1, r²SCAN searched for a form that traps two further electrons on metals, of which one lies within 4.2 Å of that site or of the ion. Where there is none, or the level (+1/−1) lies over the conduction edge, it's a shallow donor as far as this search shows, and any such trap is at most metastable. Its starts had the ion at or beside its site, so that form and level are for an ion that has had no time to diffuse away. Parting into a neutral vacancy and a distant ion is often lower, and is estimated apart, where both were calculated. That adds the vacancy's formation energy to that of the added ion that is its cell's lowest in r²SCAN, with no interaction or barrier. Charge 0 wasn't searched, since all three traps of one electron that we tested gave it to the band in a larger cell. A hop moves the defect by over 1.5 Å, or changes which anions are bonded to each other. It keeps its charge all the way, and in r²SCAN has a barrier back of at least 0.15 eV. Ways on which the charge leaves for a band weren't aimed at, and don't count. A move of under 2.5 Å counts only if the ion both loses a metal and gains one. Changing places with an O was hardly searched. A hop may only cross the void that it's in, and leaving that can take several times as much, so the lowest doesn't show how mobile it is. Its hops were aimed at places between the film's atoms. Most leave its own site vacant, though an O may move in. Those by way of a second vacancy, which may be far lower, weren't searched. A hop's barrier is r²SCAN's highest saddle over the start, with no zero-point energy or correction for images. Where it has several, those within 0.1 eV of that one were tested too, and some lower ones, as where its prefactor is large. Its rate adds the waiting time over any of them that lengthens the wait by a quarter or more in some method. An untested one may still be the slowest. A rate is along that one way, and counts no time in any minimum but the start. A hop's end may fall further. A single hop may be undone, so these aren't the activation energies of diffusion. Climbing-image nudged elastic bands (NEBs) ran towards the likeliest neighbouring minima. A saddle was sought at each hump, and any that converged was relaxed down both sides, until saddles, or NEBs with no hump, joined the two ends, or a few rounds had run. The lowest hops found are given, with each sort of end in turn. Rates are from harmonic transition-state theory with quantum modes and no thermal expansion, times Skodje and Truhlar's tunnelling factor for a parabolic barrier. A prefactor is one saddle's rate divided by exp(−barrier/kT), so it includes the zero-point energy, which the barrier leaves out. Every method's rate has r²SCAN's prefactor, in which any other mode within 15 cm⁻¹ of zero counts as 15. The modes are the whole cell's, at the lower cutoff. Structures and charges are r²SCAN's. A way that was still unjoined after a few rounds of NEBs was dropped, unless those put it under every joined hop, in which case more were run. In, Ga and Zn count as bonded to O, F or N within 2.65, 2.35 and 2.5 Å, and to Cl within 0.35 more. Two anions are bonded within 2.1 Å, or 2.3 with Cl. A metal's count of O leaves out an added O₂. Its bond to O is broken or made if it passes that length by 0.15 Å on both sides.", "film's_making": "The film is modelled by 6 cubic, periodic and stoichiometric cells of 156 atoms, with no surface and no hydrogen of their own. A learned potential cooled each from a melt, at 10 K/ps from 1,900 to 700 K, at no pressure. 2 more of this film's cells were dropped for beginning to crystallise. r²SCAN relaxed the cells to zero pressure, though a cube keeps a shear stress of about 1 GPa, and aged them: it put a vacancy (neutral, and +2) or a proton at each O, or a hydride beside each metal atom, relaxed, undid that and relaxed again, and kept any form that was over 0.04 eV lower with no O–O or metal–metal bond. A wider search can still find lower ones. A sputtered or ALD film isn't made so, and its structure may differ.", "known_errors": "At 14 sites of seven such defects in two compositions, r²SCAN's search was repeated with about twice the starts and paths. Two, of F and Cl in an O's place, found lower starts and hadn't ended. Of the others' 14 lowest barriers, eight stayed within 0.05 eV, and six fell, by 3 to 23%, so a lower hop is often missed. Converged again in cells four times as large, in r²SCAN at the lower cutoff, 13 barriers moved by 0.06 eV (root mean square; 4% of their mean), and one of them by about 20%. Another, which moves 26 atoms, didn't converge there. At the same structures, 94 r²SCAN barriers, none of them O₂'s, differed in VASP by 0.05 eV (root mean square; 4% of their mean), and the oxide ion's by 9%. Against the RPA at the same structures, 131 barriers of F, Cl, N₂ and the oxide ion differed by 8% in r²SCAN, 4% in HSE06, 5% in DD-PBE0 and 14% in HISS (root mean squares, over their mean of 1.3 eV). These defects' prefactors weren't tested, and nor was the harmonic approximation.", "lab_check": "We know of no measured barrier or rate that is surely this defect's, so these values are unchecked.", "cell": {"atoms": "In12 Ga12 Zn48 O84", "side_Å": 12.49, "film's_density_g/cm³": 5.7}, "site": "cell 1, site 83 (Ga2Zn), an O that was chosen at random, apart from its cell's others", "charges": [{"charge": "+1", "start": {"it_is": "a fluoride ion", "its_anions": [{"atom": "F", "its_metals_(and_how_many_O_each_has)": "Ga at 2.01 Å (3 O), Ga at 2.02 Å (3 O), Zn at 2.11 Å (3 O)", "Bader_charge_e": -0.8}]}, "search": "18 relaxations at neighbouring places, 25 NEBs and 17 saddles, some of which may be the same", "hops": [{"hop": "F changes places with an O", "its_move_Å": 2.72, "its_metals": {"kept": "Ga", "lost": "GaZn", "gained": "Zn2"}, "from_its_site_at_the_start_and_the_end_Å": [0.1, 2.8], "an_O_ends_within_1_Å_of_where_it_was": true, "saddles_on_the_way": 2, "film's_change": {"furthest_move": "O by 3.17 Å", "move_over_0.5_Å": "2 O and 1 F", "bonds_broken": "2 Zn–O", "bonds_made": "1 Ga–O and 2 Zn–O"}, "saddle": {"its_unstable_mode_moves_most": "F", "its_anions": [{"atom": "F", "its_metals_(and_how_many_O_each_has)": "Ga at 1.89 Å (3 O), Zn at 2.13 Å (4 O), Zn at 2.20 Å (4 O)", "Bader_charge_e": -0.79}], "atoms_within_3.5_Å_of_the_moving_F_xyz": "F 0.00 0.00 0.00; Ga -1.61 -0.68 0.71; Zn 0.72 1.95 -0.43; Zn 2.16 -0.37 0.09; O -2.31 0.62 -0.40; O 1.69 0.61 -1.63; O -0.53 -1.67 1.83; O 1.90 0.80 1.81; O 1.72 -2.22 -0.13; O -0.42 2.76 0.98; Ga 0.77 -0.34 -2.85; Ga 0.38 -3.02 0.88; Zn 0.86 -0.71 3.09; Zn -2.41 2.49 0.24", "imaginary_wavenumber_cm⁻¹": 74}, "end": {"it_is": "a fluoride ion", "its_anions": [{"atom": "F", "its_metals_(and_how_many_O_each_has)": "Ga at 1.84 Å (3 O), Zn at 1.97 Å (4 O), Zn at 2.49 Å (4 O)", "Bader_charge_e": -0.79}]}, "end_over_the_start_eV": {"r²SCAN": -0.71, "HSE06": -0.75, "DD-PBE0": -0.76, "HISS": -0.77, "HSE06, relaxed": -0.74}, "barrier_eV": {"r²SCAN": 2.49, "HSE06": 2.6, "DD-PBE0": 2.62, "HISS": 2.82, "HSE06, relaxed": 2.61}, "barrier's_range_across_methods": {"eV": 0.33, "percent_of_their_mean": 13}, "repeats": [{"method": "Exact exchange with RPA correlation in our DFT code, on r²SCAN's orbitals, with a screening cutoff of 200 eV and at the same k-point and structures. The program warns of so coarse a mesh, but in one InGaZnO₄ cell a 2×2×2 one moved a level and two barriers of vacancies or H by under 0.01 eV (about 1% of a barrier).", "barrier_eV": 2.58}], "zero-point_change_eV": -0.04, "rates": {"100 °C": {"prefactor_THz": 4.9, "log10_of_the_rate_per_second": {"r²SCAN": -20.9, "HSE06": -22.4, "DD-PBE0": -22.7, "HISS": -25.4, "HSE06, relaxed": -22.5}, "range_in_decades": 4.5}, "250 °C": {"prefactor_THz": 4.1, "log10_of_the_rate_per_second": {"r²SCAN": -11.4, "HSE06": -12.4, "DD-PBE0": -12.6, "HISS": -14.6, "HSE06, relaxed": -12.5}, "range_in_decades": 3.2}, "400 °C": {"prefactor_THz": 3.7, "log10_of_the_rate_per_second": {"r²SCAN": -6.1, "HSE06": -6.9, "DD-PBE0": -7.0, "HISS": -8.5, "HSE06, relaxed": -7.0}, "range_in_decades": 2.5}}}], "barriers_of_the_other_hops_that_were_found,_in_r²SCAN_at_the_lower_cutoff_eV": [2.78, 2.84], "notes": ["r²SCAN's search also met a minimum 0.71 eV under the start, with the defect 2.7 Å away and 3 of the atoms moved by over 0.5 Å."]}], "note_on_the_runs": "A run of rough relaxations has up to four, with the time of all and the steps of the longest.", "run_times": ["rough r²SCAN relaxations of a search, in our DFT code, 5 runs (156 atoms): 379 to 2,654 s each on 4 vCPUs (AMD EPYC, Intel Xeon).", "rough r²SCAN bands, with their saddles and descents, in our DFT code, 25 runs (156 atoms): 508 to 5,684 s each on 4 vCPUs (AMD EPYC, Intel Xeon).", "r²SCAN saddle search and single point, in our DFT code (156 atoms): 684 s on 8 vCPUs (Intel Xeon).", "single points in HSE06, DD-PBE0, HISS, with the search for lower states, in our DFT code, 2 runs (156 atoms): 49 to 58 s each on one H100.", "HSE06 saddle search and single point, in our DFT code (156 atoms): 31 s on one H100.", "r²SCAN relaxation and single point, in our DFT code (156 atoms): 162 s on 8 vCPUs (AMD EPYC).", "HSE06 relaxation and single point, in our DFT code (156 atoms): 24 s on one H100.", "the whole cell's rough r²SCAN force constants, by finite differences, in our DFT code, 2 runs (156 atoms): 186 to 190 s each on one H100.", "single point with r²SCAN, then the RPA, in our DFT code, 2 runs (156 atoms): 79 to 96 s each on one H100."]}